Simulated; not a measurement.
{"material": "I4/mmm Pt₂Si(100) on R-3 CaSnF₆(01-12)", "family": "metals on semiconductors and insulators", "design": {"substrate": "CaSnF6", "film": "Pt2Si", "fit": 1}, "method": "One abrupt interface between two stoichiometric slabs in vacuum, at 0 K, with the film strained to the substrate. Indices are on the axes of each space group's standard setting. Each crystal was relaxed beforehand in r²SCAN+rVV10 in VASP. The learned potential PET-MAD ranked its faces and endings, and with D3 chose the arrangement, and but for magnetic metals and some other magnets set the film's thinning and inner displacements and each slab's far face, which DFT holds as they are. r²SCAN+rVV10 in our DFT code (PAW, 480 eV, dipole correction) relaxed up to 6 Å on each side of the interface, and the same atoms of each slab alone, for up to three pairs of endings. The values are those of the pair with the highest work of separation less the cost of its two cuts, which is the potential's less what the bare slabs gain in DFT. Band edges are those of the unstrained bulk crystals in HSE06, plus any spin–orbit shift from r²SCAN in VASP, lined up by the atoms' potentials in each slab's middle, and followed to the interface along any field there.", "check_against_measurements": {"summary": "The barriers were compared with published measurements on 249 pairs, whatever face was measured and with a pair's two barriers related by its measured gap, and were 0.45 eV off for electrons and 0.53 for holes (root mean square), with the largest misses on wide gaps. Their differences between two substrates under one metal beat predicting none, though for electrons only narrowly without the gaps of over 5 eV, but those between two metals on one substrate didn't: they were 0.44 eV off against 0.38, though 70% of those measured at 0.2 eV or more had the right sign. The works were compared with those of 62 pairs, mostly from liquid drops on ceramics or glass and then raised by 28% (the median by which the solid metals' calculated surface energies exceed their liquids' measured surface tensions), and were 0.76 J/m² too high on average, most of all on nitrides, SiC and diamond, and their differences were worse than predicting none (1.04 against 0.54 J/m²). The dipole is unchecked. Where two metals' barriers were calculated to differ by 0.65 eV or more, the measured difference was typically a third of that, so a ranking of metals is the calculation's, and may not hold in real contacts. The 25 electron barriers that were calculated at 0.6 eV or less, with 1.5 eV or more for holes, were 0.5 eV too low on average. About a fifth of the library was added after this comparison: most of its magnets, ordered alloys and semimetals, every crystal of over 24 atoms, and those with Pr, Nd or a noble gas. Eleven electron barriers with those metals, seven of them Cr's, were then 0.77 eV off, or 0.43 without Cr on BN, which was 2.2 eV too low. Three more were stopped unfinished.", "properties": {"electron barrier": {"bar": "missed, with an error in a change of substrate of 0.63 eV, against a bar of 0.40 and 1.31 for predicting no change", "least_change_taken_as_resolved": "0.65 eV"}, "hole barrier": {"bar": "missed, with an error in a change of substrate of 0.80 eV, against a bar of 0.40 and 1.71 for predicting no change", "least_change_taken_as_resolved": "0.8 eV"}}, "failed": {"a barrier's change between two metals on one substrate": "an error of 0.44 eV, against a bar of 0.40 and 0.38 for predicting no change", "work of separation": "an error in a change of 1.04 J/m², against a bar of 0.45 and 0.54 for predicting no change"}}, "known_limit": "Against measurements of liquid metals on crystals with a gap, this method's works of separation did worse than predicting no change. They are those of ideal, clean faces, and can be many times the measured ones, above all on diamond, SiC and nitrides. Our DFT code often warns that a k-mesh, which is shifted off Γ, lacks the crystal's symmetry. For 107 bulk crystals with that warning, the HSE06 gaps were within 0.1 eV of VASP's. Its effect on the slabs is untested.", "warnings": ["Nothing tests how far the two crystals would react in time, or whether this interface could be grown. Other faces, endings or oxygen contents can give very different values."], "caution": "Some of these results are doubtful; see the notes after them.", "substrate": {"formula": "CaSnF6", "space_group": "R-3", "lattice_lengths_A": [5.176, 5.176, 15.222], "face": "(01-12)", "cells_in_the_ending": 1, "outer_planes_before_relaxing": "F, F₂ at 1.2 Å, CaSn at 1.8 Å, F₂ at 2.4 Å (the cut goes through a plane of F₂, and leaves it partly filled, with F)", "on_the_relaxed_bare_face": "each element's outermost atom lies at a depth of 0.0 Å for F, 1.7 Å for Sn and 1.8 Å for Ca", "hse06_gap_eV": 7.97, "r2scan_rvv10_gap_without_spin_orbit_coupling_eV": 6.47, "spin_orbit_coupling_included": true, "bare_ionisation_energy_eV": 11.69, "bare_electron_affinity_eV": 3.72}, "film": {"formula": "Pt2Si", "space_group": "I4/mmm", "lattice_lengths_A": [3.938, 3.938, 5.954], "face": "(100)", "cells_in_the_ending": 1, "outer_planes_before_relaxing": "Pt₂Si, Pt₂Si at 2.0 Å", "on_the_relaxed_bare_face": "each element's outermost atom lies at a depth of 0.0 Å for Si and 0.1 Å for Pt", "note": "The lattice lengths are the unstrained crystal's, and the bare levels the strained film's.", "bare_work_function_eV": 5.31}, "fit": "4 cells of Pt₂Si(100) on 3 of CaSnF₆(01-12), with [001] along [01-1-1], in 91.4 Å² and 192 atoms; the film is strained by −1.1% and −1.4% in the plane and +1.7% along its normal", "values": {"electron_barrier_eV": 1.84, "hole_barrier_eV": 6.13, "work_of_separation_J_per_m2": 0.38, "shortest_distance_across_A": 2.66, "interface_dipole_eV": -0.24}, "standard_errors": {}, "definitions": {"electron_barrier_eV": "The substrate's conduction edge less the Fermi level.", "hole_barrier_eV": "The Fermi level less the substrate's valence edge.", "work_of_separation_J_per_m2": "The energy to part the interface into two relaxed slabs, with the film still strained.", "shortest_distance_across_A": "The shortest distance between an atom of the substrate and one of the film.", "interface_dipole_eV": "How far joining raises the film's levels against the substrate's, from where a common vacuum level puts them."}, "search": ["the learned potential PET-MAD, with D3's dispersion, relaxed 32 placings, and has a work of separation of 0.44 J/m² for this one", "CaSnF₆ ends, before relaxing and in one cell of its face, in F, F₂ at 1.2 Å, CaSn at 1.8 Å, F₂ at 2.4 Å (the cut goes through a plane of F₂, and leaves it partly filled, with F)", "Pt₂Si ends, before relaxing and in one cell of its face, in Pt₂Si, Pt₂Si at 2.0 Å"], "other_endings": [], "bonding": "shortest distance across 2.66 Å (Pt–F, the film's atom first); contacts within 1.17 times their covalent radii and 0.7 Å of both atoms' shortest: none", "structure": {"cell_A": [[0.0, 5.889, 0.0], [-15.529, 0.0, 0.0], [0.0, 0.0, 44.8]], "symbols": "F F F Ca Sn F F F F F F Ca Sn F F F F F F Ca Sn F F F F F F Ca Sn F F F F F F Ca Sn F F F F F F Ca Sn F F F F F F Ca Sn F F F F F F Ca Sn F F F F F F Ca Sn F F F F F F Ca Sn F F F F F F Ca Sn F F F F F F Ca Sn F F F F F F Ca Sn F F F F F F Ca Sn F F F F F F Ca Sn F F F Pt Pt Si Pt Pt Si Pt Pt Si Pt Pt Si Pt Pt Si Pt Pt Si Pt Pt Si Pt Pt Si Pt Pt Si Pt Pt Si Pt Pt Si Pt Pt Si Pt Pt Si Pt Pt Si Pt Pt Si Pt Pt Si Pt Pt Si Pt Pt Si Pt Pt Si Pt Pt Si Pt Pt Si Pt Pt Si Pt Pt Si Pt Pt Si", "substrate_atoms": 120, "positions_from_the_learned_potential_A": [[-6.84, 5.85, 6.95], [-8.59, 3.86, 8.07], [-9.32, 0.7, 8.13], [-10.29, 2.58, 8.76], [-7.7, 5.56, 8.64], [-6.17, 4.45, 9.26], [-6.91, 1.38, 9.3], [-8.47, 5.27, 10.45], [-9.54, 2.3, 10.81], [-5.98, 0.3, 11.99], [-6.76, 3.02, 12.0], [-7.76, 4.95, 12.58], [-10.35, 2.01, 12.58], [-8.76, 1.0, 13.17], [-9.55, 3.71, 13.18], [-5.97, 1.7, 14.37], [-6.97, 4.59, 14.66], [-8.57, 2.58, 15.85], [-9.36, 5.29, 15.86], [-10.35, 1.34, 16.45], [-7.76, 4.28, 16.45], [-6.17, 3.27, 17.04], [-6.96, 0.1, 17.04], [-8.56, 3.98, 18.23], [-9.56, 0.97, 18.52], [-5.98, 4.85, 19.71], [-6.77, 1.68, 19.72], [-7.76, 3.61, 20.31], [-10.35, 0.67, 20.31], [-8.79, 5.53, 20.94], [-9.53, 2.35, 20.96], [-5.98, 0.38, 22.11], [-7.01, 3.27, 22.44], [-8.58, 1.21, 23.66], [-9.4, 3.99, 23.71], [-10.41, 0.03, 24.17], [-7.79, 2.94, 24.2], [-6.16, 1.96, 24.78], [-6.98, 4.65, 24.83], [-8.56, 2.66, 25.97], [-1.66, 5.85, 6.95], [-3.41, 3.86, 8.07], [-4.14, 0.7, 8.13], [-5.11, 2.58, 8.76], [-2.53, 5.56, 8.64], [-0.99, 4.45, 9.26], [-1.74, 1.38, 9.3], [-3.29, 5.27, 10.45], [-4.36, 2.3, 10.81], [-0.8, 0.3, 11.99], [-1.59, 3.02, 12.0], [-2.59, 4.95, 12.58], [-5.18, 2.01, 12.58], [-3.58, 1.0, 13.17], [-4.38, 3.71, 13.18], [-0.79, 1.7, 14.37], [-1.79, 4.59, 14.66], [-3.39, 2.58, 15.85], [-4.18, 5.29, 15.86], [-5.18, 1.34, 16.45], [-2.59, 4.28, 16.45], [-0.99, 3.27, 17.04], [-1.79, 0.1, 17.04], [-3.38, 3.98, 18.23], [-4.38, 0.97, 18.52], [-0.8, 4.85, 19.71], [-1.6, 1.68, 19.72], [-2.59, 3.61, 20.31], [-5.18, 0.67, 20.31], [-3.61, 5.53, 20.95], [-4.36, 2.35, 20.96], [-0.83, 0.38, 22.1], [-1.84, 3.24, 22.45], [-3.43, 1.19, 23.62], [-4.17, 4.01, 23.74], [-5.25, 0.02, 24.16], [-2.61, 2.88, 24.22], [-1.03, 1.81, 24.79], [-1.67, 4.52, 24.88], [-3.41, 2.61, 25.98], [-12.02, 5.85, 6.95], [-13.77, 3.86, 8.07], [-14.5, 0.7, 8.13], [-15.46, 2.58, 8.76], [-12.88, 5.56, 8.64], [-11.34, 4.45, 9.26], [-12.09, 1.38, 9.3], [-13.64, 5.27, 10.45], [-14.72, 2.3, 10.81], [-11.15, 0.3, 11.99], [-11.94, 3.02, 12.0], [-12.94, 4.95, 12.58], [-15.53, 2.01, 12.58], [-13.93, 1.0, 13.17], [-14.73, 3.71, 13.18], [-11.15, 1.7, 14.37], [-12.15, 4.59, 14.66], [-13.74, 2.58, 15.85], [-14.54, 5.29, 15.86], [-15.53, 1.34, 16.45], [-12.94, 4.28, 16.45], [-11.35, 3.27, 17.04], [-12.14, 0.1, 17.04], [-13.73, 3.98, 18.23], [-14.74, 0.97, 18.52], [-11.15, 4.85, 19.71], [-11.95, 1.68, 19.72], [-12.94, 3.61, 20.31], [-15.53, 0.67, 20.31], [-13.96, 5.53, 20.94], [-14.71, 2.35, 20.96], [-11.15, 0.37, 22.12], [-12.08, 3.19, 22.38], [-13.74, 1.17, 23.59], [-14.51, 3.98, 23.42], [-0.02, 5.84, 24.08], [-12.97, 2.93, 24.1], [-11.42, 1.93, 24.84], [-12.18, 4.64, 24.75], [-13.98, 2.77, 25.76], [-3.85, 1.22, 37.78], [-3.85, 4.04, 37.77], [-5.79, 2.63, 37.85], [-5.79, 4.11, 35.79], [-5.79, 1.16, 35.79], [-3.85, 5.58, 35.91], [-3.85, 1.14, 33.81], [-3.85, 4.13, 33.81], [-5.79, 2.63, 33.83], [-5.79, 4.08, 31.82], [-5.79, 1.19, 31.82], [-3.85, 5.58, 31.81], [-3.85, 1.17, 29.84], [-3.85, 4.11, 29.84], [-5.79, 2.64, 29.7], [-5.79, 4.17, 27.84], [-5.79, 1.09, 27.83], [-3.84, 5.58, 27.81], [-7.73, 1.22, 37.78], [-7.73, 4.04, 37.77], [-9.67, 2.63, 37.85], [-9.67, 4.11, 35.79], [-9.67, 1.16, 35.79], [-7.73, 5.58, 35.91], [-7.73, 1.14, 33.81], [-7.73, 4.13, 33.81], [-9.67, 2.63, 33.83], [-9.66, 4.08, 31.82], [-9.66, 1.19, 31.83], [-7.72, 5.58, 31.81], [-7.73, 1.17, 29.84], [-7.73, 4.1, 29.84], [-9.67, 2.63, 29.72], [-9.7, 4.17, 27.85], [-9.71, 1.07, 27.84], [-7.74, 5.58, 27.82], [-11.61, 1.22, 37.78], [-11.61, 4.04, 37.77], [-13.55, 2.63, 37.85], [-13.55, 4.11, 35.79], [-13.55, 1.16, 35.79], [-11.61, 5.58, 35.91], [-11.61, 1.14, 33.81], [-11.61, 4.13, 33.81], [-13.55, 2.63, 33.83], [-13.55, 4.09, 31.83], [-13.55, 1.18, 31.83], [-11.6, 5.58, 31.82], [-11.6, 1.17, 29.86], [-11.61, 4.11, 29.86], [-13.55, 2.63, 29.76], [-13.54, 4.15, 27.89], [-13.54, 1.07, 27.9], [-11.62, 5.57, 27.83], [-15.49, 1.22, 37.78], [-15.49, 4.04, 37.77], [-1.91, 2.63, 37.85], [-1.91, 4.11, 35.79], [-1.91, 1.16, 35.79], [-15.49, 5.58, 35.91], [-15.49, 1.14, 33.81], [-15.49, 4.13, 33.81], [-1.9, 2.63, 33.83], [-1.91, 4.09, 31.83], [-1.91, 1.18, 31.83], [-15.5, 5.58, 31.83], [-15.5, 1.17, 29.87], [-15.49, 4.1, 29.87], [-1.91, 2.64, 29.74], [-1.88, 4.17, 27.87], [-1.88, 1.1, 27.87], [-15.48, 5.58, 27.86]], "relaxed_positions_A": [[-6.84, 5.85, 6.95], [-8.59, 3.86, 8.07], [-9.32, 0.7, 8.13], [-10.29, 2.58, 8.76], [-7.7, 5.56, 8.64], [-6.17, 4.45, 9.26], [-6.91, 1.38, 9.3], [-8.47, 5.27, 10.45], [-9.54, 2.3, 10.81], [-5.98, 0.3, 11.99], [-6.76, 3.02, 12.0], [-7.76, 4.95, 12.58], [-10.35, 2.01, 12.58], [-8.76, 1.0, 13.17], [-9.55, 3.71, 13.18], [-5.97, 1.7, 14.37], [-6.97, 4.59, 14.66], [-8.57, 2.58, 15.85], [-9.36, 5.29, 15.86], [-10.35, 1.34, 16.45], [-7.76, 4.28, 16.45], [-6.17, 3.27, 17.04], [-6.96, 0.1, 17.04], [-8.56, 3.98, 18.23], [-9.56, 0.97, 18.52], [-5.98, 4.85, 19.71], [-6.77, 1.68, 19.72], [-7.76, 3.61, 20.31], [-10.35, 0.67, 20.31], [-8.76, 5.55, 20.87], [-9.54, 2.37, 20.9], [-5.93, 0.36, 22.11], [-7.03, 3.26, 22.38], [-8.59, 1.25, 23.6], [-9.41, 4.0, 23.62], [-10.36, 0.04, 24.22], [-7.8, 2.97, 24.16], [-6.15, 2.02, 24.68], [-7.03, 4.73, 24.69], [-8.56, 2.69, 25.92], [-1.66, 5.85, 6.95], [-3.41, 3.86, 8.07], [-4.14, 0.7, 8.13], [-5.11, 2.58, 8.76], [-2.53, 5.56, 8.64], [-0.99, 4.45, 9.26], [-1.74, 1.38, 9.3], [-3.29, 5.27, 10.45], [-4.36, 2.3, 10.81], [-0.8, 0.3, 11.99], [-1.59, 3.02, 12.0], [-2.59, 4.95, 12.58], [-5.18, 2.01, 12.58], [-3.58, 1.0, 13.17], [-4.38, 3.71, 13.18], [-0.79, 1.7, 14.37], [-1.79, 4.59, 14.66], [-3.39, 2.58, 15.85], [-4.18, 5.29, 15.86], [-5.18, 1.34, 16.45], [-2.59, 4.28, 16.45], [-0.99, 3.27, 17.04], [-1.79, 0.1, 17.04], [-3.38, 3.98, 18.23], [-4.38, 0.97, 18.52], [-0.8, 4.85, 19.71], [-1.6, 1.68, 19.72], [-2.59, 3.61, 20.31], [-5.18, 0.67, 20.31], [-3.58, 5.55, 20.87], [-4.38, 2.37, 20.9], [-0.76, 0.36, 22.1], [-1.87, 3.22, 22.39], [-3.45, 1.25, 23.59], [-4.16, 4.07, 23.66], [-5.22, 0.06, 24.22], [-2.62, 2.94, 24.19], [-1.01, 1.89, 24.69], [-1.69, 4.61, 24.73], [-3.42, 2.68, 25.93], [-12.02, 5.85, 6.95], [-13.77, 3.86, 8.07], [-14.5, 0.7, 8.13], [-15.46, 2.58, 8.76], [-12.88, 5.56, 8.64], [-11.34, 4.45, 9.26], [-12.09, 1.38, 9.3], [-13.64, 5.27, 10.45], [-14.72, 2.3, 10.81], [-11.15, 0.3, 11.99], [-11.94, 3.02, 12.0], [-12.94, 4.95, 12.58], [-15.53, 2.01, 12.58], [-13.93, 1.0, 13.17], [-14.73, 3.71, 13.18], [-11.15, 1.7, 14.37], [-12.15, 4.59, 14.66], [-13.74, 2.58, 15.85], [-14.54, 5.29, 15.86], [-15.53, 1.34, 16.45], [-12.94, 4.28, 16.45], [-11.35, 3.27, 17.04], [-12.14, 0.1, 17.04], [-13.73, 3.98, 18.23], [-14.74, 0.97, 18.52], [-11.15, 4.85, 19.71], [-11.95, 1.68, 19.72], [-12.94, 3.61, 20.31], [-15.53, 0.67, 20.31], [-13.92, 5.56, 20.86], [-14.73, 2.37, 20.9], [-11.09, 0.36, 22.12], [-12.09, 3.2, 22.34], [-13.74, 1.23, 23.48], [-14.47, 4.05, 23.39], [0.04, 5.9, 24.15], [-12.97, 2.95, 24.08], [-11.41, 1.95, 24.76], [-12.15, 4.66, 24.69], [-14.0, 2.74, 25.71], [-3.86, 1.22, 37.79], [-3.86, 4.05, 37.78], [-5.8, 2.63, 37.86], [-5.8, 4.11, 35.8], [-5.8, 1.16, 35.8], [-3.85, 5.58, 35.92], [-3.85, 1.14, 33.83], [-3.85, 4.13, 33.83], [-5.79, 2.64, 33.84], [-5.8, 4.09, 31.82], [-5.8, 1.18, 31.82], [-3.86, 5.58, 31.82], [-3.86, 1.17, 29.84], [-3.86, 4.11, 29.84], [-5.8, 2.64, 29.71], [-5.79, 4.2, 27.85], [-5.79, 1.07, 27.84], [-3.85, 5.59, 27.78], [-7.74, 1.22, 37.79], [-7.74, 4.05, 37.78], [-9.68, 2.63, 37.86], [-9.68, 4.11, 35.8], [-9.68, 1.16, 35.8], [-7.74, 5.58, 35.92], [-7.74, 1.14, 33.83], [-7.74, 4.13, 33.83], [-9.68, 2.64, 33.84], [-9.67, 4.09, 31.82], [-9.67, 1.18, 31.82], [-7.74, 5.58, 31.82], [-7.74, 1.17, 29.83], [-7.74, 4.11, 29.83], [-9.67, 2.64, 29.71], [-9.7, 4.2, 27.84], [-9.7, 1.05, 27.84], [-7.74, 5.58, 27.77], [-11.62, 1.22, 37.79], [-11.62, 4.05, 37.78], [-13.56, 2.63, 37.86], [-13.56, 4.11, 35.8], [-13.56, 1.16, 35.8], [-11.62, 5.58, 35.92], [-11.62, 1.14, 33.83], [-11.62, 4.13, 33.83], [-13.56, 2.64, 33.84], [-13.55, 4.09, 31.83], [-13.55, 1.18, 31.83], [-11.61, 5.58, 31.83], [-11.61, 1.17, 29.85], [-11.61, 4.11, 29.85], [-13.55, 2.63, 29.76], [-13.55, 4.18, 27.89], [-13.55, 1.07, 27.89], [-11.63, 5.58, 27.78], [-15.5, 1.22, 37.79], [-15.5, 4.05, 37.78], [-1.91, 2.63, 37.86], [-1.91, 4.11, 35.8], [-1.91, 1.16, 35.8], [-15.5, 5.58, 35.92], [-15.5, 1.14, 33.83], [-15.5, 4.13, 33.83], [-1.91, 2.64, 33.84], [-1.92, 4.09, 31.83], [-1.92, 1.18, 31.83], [-15.5, 5.58, 31.83], [-15.5, 1.18, 29.86], [-15.5, 4.1, 29.86], [-1.92, 2.64, 29.75], [-1.89, 4.19, 27.88], [-1.89, 1.09, 27.87], [-15.5, 5.58, 27.84]], "largest_force_eV_per_A": 0.06}, "notes_on_the_results": {"warnings": ["CaSnF₆'s bare levels, and so the dipole, are those of its partly filled plane, and may be far from a real surface's. So may the line-up, where the crystals hardly bond."]}, "run_times": ["structure search with the learned potential PET-MAD and D3 (192 atoms): 454 s on 16 vCPUs (AMD EPYC).", "r²SCAN+rVV10 potentials and edges of a bulk crystal in our DFT code (8 atoms): 6 s on 16 vCPUs (AMD EPYC).", "HSE06 band edges of a bulk crystal in our DFT code (8 atoms): 7 s on 16 vCPUs (AMD EPYC).", "r²SCAN+rVV10 relaxation of a slab in our DFT code, 3 runs (72 to 192 atoms): 169 to 2,157 s each on 16 vCPUs (Intel Xeon).", "r²SCAN+rVV10 single point of a slab in our DFT code, 3 runs (72 to 192 atoms): 49 to 472 s each on 16 vCPUs (Intel Xeon)."]}